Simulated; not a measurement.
{"formula": "KS2AtO8", "space_group": "C2/m", "property": "effective masses", "method": {"name": "r²SCAN without spin–orbit coupling or phonons, as the bare bands' conductivity masses, averaged over each edge's carriers at 300 K", "program": "The DFT code and BoltzTraP2 26.3.1"}, "notes": ["A carrier's mass is the harmonic mean over directions.", "The distance to the next band is the least at one k-point, among the states within 0.1 eV of the edge.", "Spin–orbit coupling on its heavy atoms can change the masses markedly.", "Values are capped at 50 mₑ. A heavier mass is only rough, and the interpolation's noise can make it far too light.", "Coordinates of k are in the reciprocal axes of the conventional cell.", "The remaining notes are on the crystal's structure and ground state.", "Nearly all the compounds of At from which the hull is built are copies of like elements' compounds, so a missing competing phase is likelier than usual.", "Spin–orbit coupling, left out unless a result names it, is strong in At. In our r²SCAN tests it raised four astatides' formation energies by 0.2 eV per At atom, lowered KAtF₄'s by as much, and narrowed the astatides' gaps by up to 0.9 eV.", "The gap in r²SCAN is typically 20 to 30% too narrow, by our tests."], "caution": "Some of these results are doubtful; see the notes after them.", "structure": {"cell": {"a": 10.558, "b": 5.284, "c": 8.453, "beta": 122.3}, "sites": [["K", "2a", 0, 0, 0], ["S", "4i", 0.4028, 0, 0.2159], ["At", "2c", 0, 0, 0.5], ["O", "4i", 0.2933, 0, 0.2682], ["O", "4i", 0.3502, 0, 0.0195], ["O", "8j", 0.0088, 0.2722, 0.3063]], "relaxed_in": "r²SCAN", "starting_structure": "a guess, made by putting other elements into another crystal's structure, with its cell estimated from like compounds, by learned potentials and a fit to DFT's volumes"}, "values": {"electron_mass_mₑ": 2.9, "electron_masses_by_direction_mₑ": {"along b": 1.0, "at 7° from the normal to the ab plane": 27, "at 7° from a": "over 50"}, "electron_density_of_states_mass_mₑ": 11, "effective_density_of_conduction_states_at_300_K_per_cm3": 9e+20, "conduction_bottom_at": "near k = (0, 0.48, 0)", "distance_to_the_next_conduction_band_eV": 0.45, "hole_mass_mₑ": 8.1, "hole_masses_by_direction_mₑ": {"along b": 3.3, "at 16° from c": 23, "at 16° from the normal to the bc plane": 38}, "hole_density_of_states_mass_mₑ": 11, "effective_density_of_valence_states_at_300_K_per_cm3": 9.7e+20, "valence_top_at": "near k = (0, 0.57, 0)", "distance_to_the_next_valence_band_eV": 0.5}, "ground_state": {"method": "r²SCAN", "program": "dft", "energy_above_hull_meV_per_atom": 0, "magnetic_order": "none"}, "notes_on_the_results": {"notes": ["Electrons, whose edge lies at a point near k = (0, 0.48, 0): 1.00 mₑ along b, 26.6 at 7° from the normal to the ab plane and 1100 at 7° from a, with a harmonic mean of 2.90. Their density-of-states mass, with all bands and valleys, is 10.9 mₑ. At the edge's own wavevector, the next band lies 1.66 eV higher. Among the states within 0.1 eV of the edge, that vertical distance falls to about 0.45 eV."], "on_the_method": {"known_error": "We have no test on bands as narrow as its holes', whose masses depend strongly on the functional, and whose real carriers often hop as small polarons, while in our tests the electrons' masses of 12 semiconductors were 8% off HSE06's."}}, "run_times": {"this_property": ["r²SCAN single point with band energies, 5 runs (12 atoms, 60 k-points): from 9 s (bands at 85 k-points) to 30 s (bands at 320 k-points) on 16 vCPUs (Intel Xeon), summing to 90 s.", "r²SCAN single point with band energies (12 atoms, 60 k-points, bands at 2 k-points): 10 s on 4 vCPUs (Intel Xeon).", "BoltzTraP2, band interpolation and Boltzmann transport (12 atoms, 4 bands, 597 irreducible k-points): 9 s on 4 vCPUs (AMD EPYC).", "Together these used 25 vCPU-minutes."]}}